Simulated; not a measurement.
{"material": "P31c Si₃N₄(10-10) on Fd-3m La₂Hf₂O₇(110)", "family": "junctions of semiconductors and insulators", "design": {"substrate": "La2Hf2O7", "film": "Si3N4 P31c", "fit": 1}, "method": "One abrupt interface between two stoichiometric slabs in vacuum, at 0 K, with the film strained to the substrate. Indices are on the axes of each space group's standard setting. Each crystal was relaxed beforehand in r²SCAN+rVV10 in VASP. The learned potential PET-MAD ranked its faces and endings, and with D3 chose the arrangement, and but for magnetic metals and some other magnets set the film's thinning and inner displacements and each slab's far face, which DFT holds as they are. r²SCAN+rVV10 in our DFT code (PAW, 480 eV, dipole correction) relaxed up to 6 Å on each side of the interface, and the same atoms of each slab alone, for up to three pairs of endings. The values are those of the pair with the highest work of separation less the cost of its two cuts, which is the potential's less what the bare slabs gain in DFT. Band edges are those of the unstrained bulk crystals in HSE06, plus any spin–orbit shift from r²SCAN in VASP, lined up by the atoms' potentials in each slab's middle, and followed to the interface along any field there.", "check_against_measurements": {"summary": "The valence offsets were compared with published measurements on 103 pairs, whatever face was measured, and the conduction offsets on 40, many of them derived from measured gaps. They were 0.91 and 0.93 eV off (root mean square). Half of the valence offsets were within 0.38 eV, but 19 missed by over 1 eV, and the worst by 3.9 eV. Sorted afterwards, those with a face that is said to be made neutral by a partly filled plane, or with a warning of a field, did no better than predicting no change, and those with a gap of over 6 eV were about 1.2 eV off. The work and the dipole are unchecked. About a fifth of the library was added after this comparison: most of its magnets, ordered alloys and semimetals, every crystal of over 24 atoms, and those with Pr, Nd or a noble gas.", "properties": {"valence offset": {"bar": "missed, with a mean error in a change of 0.92 eV, against a bar of 0.35 and 1.76 for predicting no change", "least_change_taken_as_resolved": "0.95 eV"}, "conduction offset": {"bar": "missed, with a mean error in a change of 0.70 eV, against a bar of 0.35 and 1.42 for predicting no change", "least_change_taken_as_resolved": "0.95 eV"}}}, "known_limit": "Our DFT code often warns that a k-mesh, which is shifted off Γ, lacks the crystal's symmetry. For 107 bulk crystals with that warning, the HSE06 gaps were within 0.1 eV of VASP's. Its effect on the slabs is untested.", "warnings": ["Only those faces of Si₃N₄ that have small cells were tried, so it may have one of lower energy.", "Nothing tests how far the two crystals would react in time, or whether this interface could be grown. Other faces, endings or oxygen contents can give very different values."], "caution": "Some of these results are doubtful; see the notes after them.", "substrate": {"formula": "La2Hf2O7", "space_group": "Fd-3m", "lattice_lengths_A": [10.736, 10.736, 10.736], "face": "(110)", "cells_in_the_ending": 1, "outer_planes_before_relaxing": "O₂, LaHf at 0.3 Å, O₂ at 0.7 Å, La₂Hf₂O₆ at 2.2 Å (the cut goes through a plane of O₄, and leaves it partly filled, with O₂)", "on_the_relaxed_bare_face": "each element's outermost atom lies at a depth of 0.0 Å for O, 0.2 Å for La and 0.3 Å for Hf", "hse06_gap_eV": 5.9, "r2scan_rvv10_gap_without_spin_orbit_coupling_eV": 4.76, "spin_orbit_coupling_included": true, "bare_ionisation_energy_eV": 6.66, "bare_electron_affinity_eV": 0.76}, "film": {"formula": "Si3N4", "space_group": "P31c", "lattice_lengths_A": [7.744, 7.744, 5.614], "face": "(10-10)", "cells_in_the_ending": 1, "outer_planes_before_relaxing": "Si, SiN at 0.7 Å, N₄ at 1.2 Å, Si at 1.7 Å (the cut goes through a plane of Si₂, and leaves it partly filled, with Si)", "on_the_relaxed_bare_face": "each element's outermost atom lies at a depth of 0.0 Å for Si and 0.1 Å for N", "note": "The lattice lengths are the unstrained crystal's, and the bare levels the strained film's.", "hse06_gap_eV": 6.14, "r2scan_rvv10_gap_without_spin_orbit_coupling_eV": 5.31, "spin_orbit_coupling_included": false, "bare_ionisation_energy_eV": 6.37, "bare_electron_affinity_eV": 0.23}, "fit": "2 cells of Si₃N₄(10-10) on 1 of La₂Hf₂O₇(110), with [1-210] along [1-10], in 81.5 Å² and 278 atoms; the film is strained by −2.0% and −4.4% in the plane and +2.0% along its normal", "values": {"valence_offset_eV": 0.84, "conduction_offset_eV": 1.08, "work_of_separation_J_per_m2": 2.1, "shortest_distance_across_A": 1.58, "interface_dipole_eV": 0.55, "alignment": "staggered (type II), with the lower conduction edge in La₂Hf₂O₇ and the higher valence edge in Si₃N₄"}, "standard_errors": {}, "definitions": {"valence_offset_eV": "The film's valence edge less the substrate's.", "conduction_offset_eV": "The film's conduction edge less the substrate's.", "work_of_separation_J_per_m2": "The energy to part the interface into two relaxed slabs, with the film still strained.", "shortest_distance_across_A": "The shortest distance between an atom of the substrate and one of the film.", "interface_dipole_eV": "How far joining raises the film's levels against the substrate's, from where a common vacuum level puts them."}, "search": ["the learned potential PET-MAD, with D3's dispersion, relaxed 32 placings of 2 pairs of endings, and has a work of separation of 2.19 J/m² for this one", "La₂Hf₂O₇ ends, before relaxing and in one cell of its face, in O₂, LaHf at 0.3 Å, O₂ at 0.7 Å, La₂Hf₂O₆ at 2.2 Å (the cut goes through a plane of O₄, and leaves it partly filled, with O₂)", "Si₃N₄ ends, before relaxing and in one cell of its face, in Si, SiN at 0.7 Å, N₄ at 1.2 Å, Si at 1.7 Å (the cut goes through a plane of Si₂, and leaves it partly filled, with Si)"], "other_endings": ["in the same DFT with Si₃N₄ ending in N₂, Si₂N at 0.5 Å, Si at 1.1 Å, Si at 1.7 Å (the cut goes through a plane of N₄, and leaves it partly filled, with N₂), which ranks 0.24 J/m² behind: valence offset +0.64 eV, conduction offset +0.88 eV, dipole +2.27 eV and work of separation 1.56 J/m², with a bare ionisation energy of 8.29 eV for Si₃N₄ and Si–O nearest across (its joined cell's furthest atom, of O, moved 1.73 Å; less sure, for a rearranged joined cell, a rearranged bare slab and the start of a reaction or of mixing)"], "bonding": "shortest distance across 1.58 Å (Si–O, the film's atom first); contacts within 1.17 times their covalent radii and 0.7 Å of both atoms' shortest: Si–O 2.5 per nm² at 1.58–1.62 Å, N–Hf 1.2 per nm² at 2.44 Å, N–La 3.7 per nm² at 2.54–2.78 Å, Si–Hf 1.2 per nm² at 2.81 Å", "structure": {"cell_A": [[7.592, 0.0, 0.0], [0.0, 10.736, 0.0], [0.0, 0.0, 53.76]], "symbols": "O O La Hf O O La La Hf Hf O O O O O O O O O O La La Hf Hf O O O O La La Hf Hf O O O O O O O O O O La La Hf Hf O O O O La La Hf Hf O O O O O O O O O O La La Hf Hf O O O O La La Hf Hf O O O O O O O O O O La La Hf Hf O O O O La La Hf Hf O O O O O O O O La Hf O O Si Si N N N N N Si Si Si Si N N N N N N Si Si Si Si N N N N N Si Si Si Si N N N N N Si Si Si Si N N N N N N Si Si Si Si N N N N N Si Si Si Si N N N N N Si Si Si Si N N N N N N Si Si Si Si N N N N N Si Si Si Si N N N N N Si Si Si Si N N N N N N Si Si Si Si N N N N N Si Si Si Si N N N N N Si Si Si Si N N N N N N Si Si Si Si N N N N N Si Si Si Si N N N N N Si Si Si Si N N N N N N Si Si Si Si N N N N N Si Si", "substrate_atoms": 110, "positions_from_the_learned_potential_A": [[5.9, 8.11, 6.76], [1.69, 8.11, 6.75], [3.79, 9.57, 6.96], [7.59, 9.23, 7.1], [1.48, 0.01, 7.31], [6.12, 0.01, 7.31], [1.92, 6.7, 8.73], [5.67, 6.7, 8.72], [1.8, 1.2, 8.92], [5.79, 1.2, 8.92], [3.79, 8.3, 8.78], [0.0, 5.51, 8.86], [0.0, 2.12, 8.85], [3.8, 0.72, 8.59], [0.0, 8.55, 8.91], [3.8, 5.18, 8.83], [1.58, 10.7, 10.42], [2.26, 2.7, 10.28], [5.34, 2.7, 10.28], [6.01, 10.7, 10.42], [7.59, 4.04, 10.58], [3.8, 9.26, 10.82], [7.59, 9.32, 10.81], [3.79, 4.1, 10.61], [6.01, 8.07, 11.09], [5.35, 5.36, 11.1], [2.24, 5.36, 11.1], [1.58, 8.07, 11.09], [5.69, 1.34, 12.63], [1.9, 1.34, 12.63], [5.69, 6.71, 12.63], [1.9, 6.71, 12.63], [7.59, 2.68, 12.63], [3.8, 10.74, 12.63], [3.8, 7.57, 12.63], [0.0, 5.85, 12.63], [3.8, 3.16, 12.63], [0.0, 10.26, 12.63], [5.35, 5.37, 14.18], [6.03, 8.05, 14.18], [1.56, 8.05, 14.18], [2.24, 5.37, 14.18], [3.8, 9.39, 14.52], [0.0, 4.03, 14.52], [3.8, 4.03, 14.52], [0.0, 9.39, 14.52], [2.24, 2.68, 14.86], [1.56, 10.74, 14.86], [6.03, 10.74, 14.86], [5.35, 2.68, 14.86], [1.9, 6.71, 16.42], [5.69, 6.71, 16.42], [1.9, 1.34, 16.42], [5.69, 1.34, 16.42], [3.8, 8.05, 16.42], [0.0, 5.37, 16.42], [0.0, 2.2, 16.42], [3.8, 0.48, 16.42], [0.0, 8.53, 16.42], [3.8, 4.89, 16.42], [1.56, 0.0, 17.98], [2.24, 2.68, 17.98], [5.35, 2.68, 17.98], [6.03, 0.0, 17.98], [0.0, 4.03, 18.32], [3.8, 9.39, 18.32], [0.0, 9.39, 18.32], [3.8, 4.03, 18.32], [6.03, 8.05, 18.66], [5.35, 5.37, 18.66], [2.24, 5.37, 18.66], [1.56, 8.05, 18.66], [5.65, 1.4, 20.17], [1.91, 1.37, 20.14], [5.71, 6.68, 20.19], [1.88, 6.68, 20.23], [0.02, 2.74, 20.29], [3.74, 10.68, 20.23], [3.8, 7.54, 20.27], [0.0, 5.85, 20.19], [3.82, 3.18, 20.25], [0.0, 10.34, 20.18], [5.45, 5.35, 21.78], [6.06, 8.01, 21.8], [1.42, 8.12, 21.64], [2.29, 5.3, 21.67], [3.66, 9.15, 22.18], [0.16, 4.12, 22.31], [3.84, 4.13, 22.22], [7.51, 9.42, 21.98], [2.37, 2.74, 22.64], [1.65, 10.67, 22.36], [5.82, 0.02, 22.12], [5.34, 2.7, 22.56], [2.27, 5.95, 25.3], [5.74, 6.66, 23.89], [1.89, 1.19, 23.8], [5.77, 1.19, 23.72], [3.78, 7.97, 24.25], [0.31, 5.55, 24.17], [0.06, 1.99, 23.67], [3.85, 0.46, 24.16], [6.99, 9.47, 24.01], [3.98, 4.99, 24.1], [1.45, 0.12, 25.49], [6.18, 1.11, 25.75], [3.41, 9.59, 26.09], [0.08, 9.43, 25.8], [6.25, 7.73, 26.02], [1.52, 8.15, 25.86], [6.42, 9.47, 47.01], [0.47, 1.55, 46.3], [6.74, 2.48, 46.83], [7.39, 10.65, 46.44], [1.93, 2.1, 46.62], [4.84, 3.96, 46.42], [4.31, 1.2, 46.07], [5.34, 2.41, 45.78], [4.43, 10.49, 45.25], [7.3, 10.53, 44.65], [2.75, 1.54, 45.29], [2.9, 10.64, 44.56], [0.47, 1.27, 44.48], [5.74, 2.47, 44.1], [5.7, 10.48, 44.08], [0.55, 3.87, 44.04], [3.02, 2.63, 43.92], [2.18, 9.47, 43.58], [7.35, 2.46, 43.53], [4.44, 2.44, 43.0], [5.45, 10.48, 42.4], [4.57, 3.76, 41.93], [4.52, 1.1, 41.95], [1.99, 9.75, 41.86], [7.44, 2.53, 41.81], [6.9, 10.6, 41.49], [0.45, 9.39, 41.19], [3.31, 9.39, 40.82], [7.11, 1.34, 40.63], [4.25, 1.33, 40.27], [3.1, 2.55, 39.97], [3.65, 10.58, 39.65], [5.79, 1.7, 39.6], [0.76, 3.77, 39.5], [0.77, 1.08, 39.47], [1.68, 2.42, 39.02], [0.66, 10.46, 38.44], [3.56, 10.47, 37.93], [5.97, 1.37, 37.91], [6.77, 10.62, 37.62], [4.38, 1.1, 37.35], [1.96, 2.41, 37.31], [1.96, 10.46, 37.3], [4.38, 3.79, 37.27], [6.77, 2.56, 36.99], [5.97, 9.42, 36.7], [3.56, 2.41, 36.68], [0.66, 2.41, 36.17], [1.68, 10.47, 35.6], [0.77, 3.76, 35.14], [0.76, 1.09, 35.11], [5.78, 9.75, 35.02], [3.65, 2.53, 34.97], [3.1, 10.6, 34.65], [4.25, 9.39, 34.35], [7.1, 9.39, 33.98], [3.31, 1.34, 33.79], [0.45, 1.33, 33.42], [6.9, 2.55, 33.12], [7.48, 10.57, 32.82], [2.0, 1.7, 32.72], [4.52, 3.78, 32.65], [4.59, 1.08, 32.69], [5.47, 2.44, 32.18], [4.47, 10.5, 31.65], [7.37, 10.53, 31.14], [2.19, 1.43, 31.0], [3.06, 10.69, 30.73], [0.56, 1.18, 30.53], [5.72, 2.44, 30.49], [5.78, 10.52, 30.55], [0.5, 3.93, 30.0], [2.9, 2.57, 29.97], [2.77, 9.55, 29.47], [7.3, 2.44, 29.83], [4.46, 2.44, 29.29], [5.41, 10.5, 28.89], [4.3, 3.92, 28.49], [4.86, 1.22, 28.18], [1.93, 9.96, 28.08], [7.29, 2.57, 28.07], [6.82, 10.48, 27.84], [0.44, 9.55, 28.58], [6.37, 1.38, 27.3], [6.42, 4.1, 47.01], [0.47, 6.92, 46.3], [6.74, 7.85, 46.83], [7.39, 5.29, 46.44], [1.93, 7.46, 46.62], [4.84, 9.32, 46.42], [4.31, 6.57, 46.07], [5.34, 7.78, 45.78], [4.43, 5.12, 45.25], [7.3, 5.16, 44.65], [2.75, 6.91, 45.29], [2.9, 5.28, 44.56], [0.47, 6.64, 44.48], [5.74, 7.84, 44.1], [5.7, 5.11, 44.08], [0.55, 9.24, 44.04], [3.02, 8.0, 43.92], [2.18, 4.1, 43.58], [7.35, 7.83, 43.53], [4.44, 7.81, 43.0], [5.45, 5.11, 42.4], [4.57, 9.13, 41.93], [4.52, 6.47, 41.95], [1.99, 4.38, 41.86], [7.44, 7.9, 41.81], [6.9, 5.23, 41.49], [0.45, 4.02, 41.19], [3.31, 4.02, 40.82], [7.11, 6.7, 40.63], [4.25, 6.7, 40.27], [3.1, 7.92, 39.97], [3.65, 5.21, 39.65], [5.79, 7.06, 39.6], [0.76, 9.14, 39.5], [0.77, 6.45, 39.47], [1.68, 7.79, 39.02], [0.66, 5.09, 38.44], [3.56, 5.1, 37.93], [5.97, 6.74, 37.91], [6.77, 5.25, 37.62], [4.38, 6.47, 37.35], [1.96, 7.78, 37.31], [1.96, 5.1, 37.3], [4.38, 9.15, 37.27], [6.77, 7.93, 36.99], [5.97, 4.06, 36.7], [3.56, 7.78, 36.68], [0.66, 7.78, 36.17], [1.68, 5.11, 35.6], [0.77, 9.13, 35.14], [0.76, 6.46, 35.11], [5.78, 4.38, 35.02], [3.65, 7.9, 34.97], [3.1, 5.23, 34.65], [4.25, 4.02, 34.35], [7.1, 4.02, 33.98], [3.31, 6.7, 33.79], [0.45, 6.7, 33.42], [6.9, 7.92, 33.12], [7.48, 5.17, 32.78], [2.0, 7.05, 32.74], [4.53, 9.14, 32.67], [4.55, 6.43, 32.66], [5.44, 7.78, 32.23], [4.46, 5.1, 31.57], [7.37, 5.08, 31.04], [2.2, 6.73, 31.05], [3.03, 5.27, 30.63], [0.58, 6.5, 30.6], [5.72, 7.79, 30.56], [5.75, 5.15, 30.46], [0.53, 9.27, 30.31], [2.94, 7.94, 30.11], [2.7, 4.19, 29.25], [7.31, 7.78, 30.04], [4.47, 7.78, 29.39], [5.35, 5.15, 28.75], [4.33, 9.28, 28.58], [4.79, 6.68, 28.16], [1.89, 4.67, 27.81], [7.39, 7.95, 28.34], [6.73, 5.28, 27.71], [0.36, 4.21, 28.18], [6.38, 6.95, 27.43]], "relaxed_positions_A": [[5.9, 8.11, 6.76], [1.69, 8.11, 6.75], [3.79, 9.57, 6.96], [7.59, 9.23, 7.1], [1.48, 0.01, 7.31], [6.12, 0.01, 7.31], [1.92, 6.7, 8.73], [5.67, 6.7, 8.72], [1.8, 1.2, 8.92], [5.79, 1.2, 8.92], [3.79, 8.3, 8.78], [0.0, 5.51, 8.86], [0.0, 2.12, 8.85], [3.8, 0.72, 8.59], [0.0, 8.55, 8.91], [3.8, 5.18, 8.83], [1.58, 10.7, 10.42], [2.26, 2.7, 10.28], [5.34, 2.7, 10.28], [6.01, 10.7, 10.42], [7.59, 4.04, 10.58], [3.8, 9.26, 10.82], [7.59, 9.32, 10.81], [3.79, 4.1, 10.61], [6.01, 8.07, 11.09], [5.35, 5.36, 11.1], [2.24, 5.36, 11.1], [1.58, 8.07, 11.09], [5.69, 1.34, 12.63], [1.9, 1.34, 12.63], [5.69, 6.71, 12.63], [1.9, 6.71, 12.63], [7.59, 2.68, 12.63], [3.8, 10.74, 12.63], [3.8, 7.57, 12.63], [0.0, 5.85, 12.63], [3.8, 3.16, 12.63], [0.0, 10.26, 12.63], [5.35, 5.37, 14.18], [6.03, 8.05, 14.18], [1.56, 8.05, 14.18], [2.24, 5.37, 14.18], [3.8, 9.39, 14.52], [0.0, 4.03, 14.52], [3.8, 4.03, 14.52], [0.0, 9.39, 14.52], [2.24, 2.68, 14.86], [1.56, 10.74, 14.86], [6.03, 10.74, 14.86], [5.35, 2.68, 14.86], [1.9, 6.71, 16.42], [5.69, 6.71, 16.42], [1.9, 1.34, 16.42], [5.69, 1.34, 16.42], [3.8, 8.05, 16.42], [0.0, 5.37, 16.42], [0.0, 2.2, 16.42], [3.8, 0.48, 16.42], [0.0, 8.53, 16.42], [3.8, 4.89, 16.42], [1.56, 0.0, 17.98], [2.24, 2.68, 17.98], [5.35, 2.68, 17.98], [6.03, 0.0, 17.98], [0.0, 4.03, 18.32], [3.8, 9.39, 18.32], [0.0, 9.39, 18.32], [3.8, 4.03, 18.32], [6.03, 8.05, 18.66], [5.35, 5.37, 18.66], [2.24, 5.37, 18.66], [1.56, 8.05, 18.66], [5.63, 1.4, 20.16], [1.91, 1.37, 20.15], [5.71, 6.67, 20.2], [1.88, 6.69, 20.24], [0.01, 2.73, 20.28], [3.72, 10.69, 20.22], [3.8, 7.54, 20.29], [-0.0, 5.85, 20.19], [3.82, 3.16, 20.24], [0.01, 10.31, 20.2], [5.43, 5.33, 21.78], [6.07, 7.97, 21.85], [1.41, 8.09, 21.68], [2.28, 5.25, 21.63], [3.69, 9.18, 22.17], [0.16, 4.08, 22.28], [3.83, 4.09, 22.21], [7.52, 9.41, 21.99], [2.36, 2.71, 22.61], [1.64, 10.66, 22.36], [5.78, -0.01, 22.08], [5.32, 2.66, 22.58], [2.12, 5.92, 25.33], [5.67, 6.6, 23.91], [1.89, 1.18, 23.8], [5.8, 1.13, 23.71], [3.87, 8.07, 24.27], [0.24, 5.48, 24.18], [0.06, 1.98, 23.66], [3.85, 0.45, 24.15], [6.97, 9.69, 24.02], [3.88, 5.01, 24.08], [1.47, 0.16, 25.52], [6.14, 1.15, 25.76], [3.45, 9.61, 26.05], [0.09, 9.48, 25.79], [6.26, 7.74, 26.02], [1.51, 8.18, 25.73], [6.43, 9.46, 47.03], [0.48, 1.54, 46.33], [6.76, 2.47, 46.86], [7.41, 10.65, 46.47], [1.95, 2.09, 46.64], [4.86, 3.95, 46.45], [4.33, 1.19, 46.1], [5.35, 2.4, 45.81], [4.44, 10.48, 45.28], [7.32, 10.52, 44.67], [2.77, 1.54, 45.31], [2.91, 10.64, 44.58], [0.49, 1.26, 44.51], [5.76, 2.46, 44.13], [5.72, 10.48, 44.11], [0.57, 3.86, 44.06], [3.04, 2.62, 43.95], [2.2, 9.46, 43.61], [7.36, 2.45, 43.56], [4.46, 2.43, 43.02], [5.47, 10.47, 42.43], [4.59, 3.75, 41.96], [4.54, 1.09, 41.98], [2.01, 9.74, 41.89], [7.46, 2.52, 41.84], [6.91, 10.59, 41.52], [0.47, 9.38, 41.22], [3.33, 9.38, 40.85], [7.12, 1.33, 40.66], [4.27, 1.33, 40.29], [3.12, 2.54, 39.99], [3.66, 10.57, 39.68], [5.8, 1.69, 39.63], [0.77, 3.77, 39.53], [0.78, 1.07, 39.5], [1.7, 2.41, 39.04], [0.68, 10.46, 38.47], [3.57, 10.46, 37.96], [5.99, 1.36, 37.94], [6.79, 10.61, 37.65], [4.4, 1.1, 37.38], [1.97, 2.4, 37.34], [1.97, 10.46, 37.33], [4.4, 3.78, 37.29], [6.79, 2.56, 37.02], [5.99, 9.42, 36.73], [3.57, 2.41, 36.71], [0.68, 2.4, 36.2], [1.7, 10.47, 35.62], [0.78, 3.76, 35.17], [0.77, 1.08, 35.14], [5.8, 9.74, 35.04], [3.67, 2.52, 34.99], [3.12, 10.59, 34.67], [4.27, 9.38, 34.37], [7.12, 9.38, 34.01], [3.33, 1.33, 33.82], [0.47, 1.33, 33.45], [6.91, 2.54, 33.15], [7.5, 10.56, 32.84], [2.02, 1.68, 32.75], [4.54, 3.78, 32.67], [4.61, 1.08, 32.71], [5.48, 2.43, 32.21], [4.48, 10.49, 31.66], [7.39, 10.53, 31.15], [2.2, 1.43, 31.02], [3.07, 10.7, 30.72], [0.58, 1.18, 30.55], [5.74, 2.43, 30.52], [5.79, 10.5, 30.57], [0.52, 3.94, 30.0], [2.92, 2.57, 30.0], [2.79, 9.54, 29.47], [7.31, 2.44, 29.85], [4.47, 2.44, 29.32], [5.41, 10.49, 28.9], [4.32, 3.91, 28.5], [4.87, 1.21, 28.21], [1.95, 9.93, 28.07], [7.29, 2.57, 28.09], [6.83, 10.48, 27.84], [0.45, 9.54, 28.58], [6.36, 1.38, 27.31], [6.43, 4.1, 47.03], [0.48, 6.91, 46.33], [6.76, 7.84, 46.86], [7.41, 5.28, 46.47], [1.95, 7.46, 46.64], [4.86, 9.32, 46.45], [4.33, 6.56, 46.1], [5.35, 7.77, 45.81], [4.44, 5.12, 45.28], [7.32, 5.15, 44.67], [2.77, 6.91, 45.31], [2.91, 5.27, 44.58], [0.49, 6.63, 44.51], [5.76, 7.83, 44.13], [5.72, 5.11, 44.11], [0.57, 9.23, 44.06], [3.04, 7.99, 43.95], [2.2, 4.09, 43.61], [7.36, 7.82, 43.56], [4.46, 7.8, 43.02], [5.47, 5.11, 42.43], [4.59, 9.12, 41.96], [4.54, 6.46, 41.98], [2.01, 4.38, 41.89], [7.46, 7.89, 41.84], [6.91, 5.22, 41.52], [0.47, 4.01, 41.22], [3.33, 4.01, 40.85], [7.12, 6.7, 40.66], [4.27, 6.69, 40.29], [3.12, 7.91, 39.99], [3.66, 5.21, 39.68], [5.8, 7.06, 39.63], [0.77, 9.13, 39.53], [0.78, 6.44, 39.5], [1.7, 7.78, 39.04], [0.68, 5.09, 38.47], [3.57, 5.09, 37.96], [5.99, 6.73, 37.94], [6.79, 5.24, 37.65], [4.4, 6.46, 37.38], [1.97, 7.77, 37.34], [1.97, 5.09, 37.33], [4.4, 9.15, 37.29], [6.79, 7.92, 37.02], [5.99, 4.05, 36.73], [3.57, 7.78, 36.71], [0.68, 7.77, 36.2], [1.7, 5.1, 35.62], [0.78, 9.12, 35.17], [0.77, 6.45, 35.14], [5.8, 4.38, 35.04], [3.67, 7.89, 34.99], [3.12, 5.22, 34.67], [4.27, 4.01, 34.37], [7.12, 4.01, 34.01], [3.33, 6.7, 33.82], [0.47, 6.69, 33.45], [6.91, 7.91, 33.15], [7.5, 5.17, 32.8], [2.02, 7.04, 32.77], [4.54, 9.14, 32.7], [4.57, 6.42, 32.67], [5.46, 7.78, 32.26], [4.47, 5.1, 31.58], [7.39, 5.09, 31.06], [2.23, 6.74, 31.07], [3.05, 5.28, 30.63], [0.61, 6.51, 30.63], [5.73, 7.79, 30.59], [5.78, 5.14, 30.48], [0.55, 9.28, 30.3], [2.97, 7.94, 30.14], [2.72, 4.19, 29.26], [7.33, 7.78, 30.06], [4.49, 7.77, 29.4], [5.37, 5.14, 28.76], [4.35, 9.27, 28.58], [4.82, 6.67, 28.19], [1.91, 4.66, 27.8], [7.4, 7.94, 28.35], [6.75, 5.28, 27.69], [0.38, 4.2, 28.18], [6.39, 6.96, 27.43]], "largest_force_eV_per_A": 0.06}, "notes_on_the_results": {"warnings": ["La₂Hf₂O₇'s bare levels, and so the dipole, are those of its partly filled plane, and may be far from a real surface's. So may the line-up, where the crystals hardly bond.", "Alone, the slab of Si₃N₄ has states deep in its gap, as a face that isn't fully reconstructed does. Its bare levels, the dipole and the work may therefore be far from a real surface's, and so may the line-up where the crystals hardly bond.", "The joined cell has rearranged, moving an atom of La in La₂Hf₂O₇ by 1.6 Å, and another search could end elsewhere.", "The crystals have begun to react or mix, and the values include that. These atoms have lost at least half of their shortest bonds to their own crystal, and are bonded to the other: 1 O of La₂Hf₂O₇ (from Hf to Si)."]}, "run_times": ["structure search with the learned potential PET-MAD and D3 (278 atoms): 2,099 s on 16 vCPUs (AMD EPYC).", "r²SCAN+rVV10 potentials and edges of a bulk crystal in our DFT code, 2 runs (22 to 28 atoms): 8 to 9 s each on 16 vCPUs (AMD EPYC).", "HSE06 band edges of a bulk crystal in our DFT code (22 atoms): 20 s on 60 vCPUs (AMD EPYC).", "HSE06 band edges of a bulk crystal in our DFT code (28 atoms): 12 s on 16 vCPUs (AMD EPYC).", "r²SCAN+rVV10 relaxation of a slab in our DFT code, 5 runs (110 to 278 atoms): 95 to 984 s each on 16 vCPUs (AMD EPYC, Intel Xeon).", "r²SCAN+rVV10 single point of a slab in our DFT code, 5 runs (110 to 278 atoms): 88 to 609 s each on 16 vCPUs (Intel Xeon)."]}